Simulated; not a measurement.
{"material": "I4/mmm MoSi₂(110) on Cmcm AgCuS(001)", "family": "metals on semiconductors and insulators", "design": {"substrate": "AgCuS", "film": "MoSi2", "fit": 1}, "method": "One abrupt interface between two stoichiometric slabs in vacuum, at 0 K, with the film strained to the substrate. Indices are on the axes of each space group's standard setting. Each crystal was relaxed beforehand in r²SCAN+rVV10 in VASP. The learned potential PET-MAD ranked its faces and endings, and with D3 chose the arrangement, and but for magnetic metals and some other magnets set the film's thinning and inner displacements and each slab's far face, which DFT holds as they are. r²SCAN+rVV10 in our DFT code (PAW, 480 eV, dipole correction) relaxed up to 6 Å on each side of the interface, and the same atoms of each slab alone, for up to three pairs of endings. The values are those of the pair with the highest work of separation less the cost of its two cuts, which is the potential's less what the bare slabs gain in DFT. Band edges are those of the unstrained bulk crystals in HSE06, plus any spin–orbit shift from r²SCAN in VASP, lined up by the atoms' potentials in each slab's middle, and followed to the interface along any field there.", "check_against_measurements": {"summary": "The barriers were compared with published measurements on 249 pairs, whatever face was measured and with a pair's two barriers related by its measured gap, and were 0.45 eV off for electrons and 0.53 for holes (root mean square), with the largest misses on wide gaps. Their differences between two substrates under one metal beat predicting none, though for electrons only narrowly without the gaps of over 5 eV, but those between two metals on one substrate didn't: they were 0.44 eV off against 0.38, though 70% of those measured at 0.2 eV or more had the right sign. The works were compared with those of 62 pairs, mostly from liquid drops on ceramics or glass and then raised by 28% (the median by which the solid metals' calculated surface energies exceed their liquids' measured surface tensions), and were 0.76 J/m² too high on average, most of all on nitrides, SiC and diamond, and their differences were worse than predicting none (1.04 against 0.54 J/m²). The dipole is unchecked. Where two metals' barriers were calculated to differ by 0.65 eV or more, the measured difference was typically a third of that, so a ranking of metals is the calculation's, and may not hold in real contacts. The 25 electron barriers that were calculated at 0.6 eV or less, with 1.5 eV or more for holes, were 0.5 eV too low on average. About a fifth of the library was added after this comparison: most of its magnets, ordered alloys and semimetals, every crystal of over 24 atoms, and those with Pr, Nd or a noble gas. Eleven electron barriers with those metals, seven of them Cr's, were then 0.77 eV off, or 0.43 without Cr on BN, which was 2.2 eV too low. Three more were stopped unfinished.", "properties": {"electron barrier": {"bar": "missed, with an error in a change of substrate of 0.63 eV, against a bar of 0.40 and 1.31 for predicting no change", "least_change_taken_as_resolved": "0.65 eV"}, "hole barrier": {"bar": "missed, with an error in a change of substrate of 0.80 eV, against a bar of 0.40 and 1.71 for predicting no change", "least_change_taken_as_resolved": "0.8 eV"}}, "failed": {"a barrier's change between two metals on one substrate": "an error of 0.44 eV, against a bar of 0.40 and 0.38 for predicting no change", "work of separation": "an error in a change of 1.04 J/m², against a bar of 0.45 and 0.54 for predicting no change"}}, "known_limit": "Against measurements of liquid metals on crystals with a gap, this method's works of separation did worse than predicting no change. They are those of ideal, clean faces, and can be many times the measured ones, above all on diamond, SiC and nitrides.", "warnings": ["Nothing tests how far the two crystals would react in time, or whether this interface could be grown. Other faces, endings or oxygen contents can give very different values."], "caution": "Some of these results are doubtful; see the notes after them.", "substrate": {"formula": "AgCuS", "space_group": "Cmcm", "lattice_lengths_A": [3.934, 6.718, 8.112], "face": "(001)", "cells_in_the_ending": 4, "outer_planes_before_relaxing": "Cu₄S₃, Ag₄ at 2.0 Å", "on_the_relaxed_bare_face": "each element's outermost atom lies at a depth of 0.0 Å for S, 0.7 Å for Cu and 0.8 Å for Ag", "hse06_gap_eV": 1.13, "r2scan_rvv10_gap_without_spin_orbit_coupling_eV": 0.47, "spin_orbit_coupling_included": true, "bare_ionisation_energy_eV": 5.37, "bare_electron_affinity_eV": 4.24}, "film": {"formula": "MoSi2", "space_group": "I4/mmm", "lattice_lengths_A": [3.198, 3.198, 7.817], "face": "(110)", "cells_in_the_ending": 1, "outer_planes_before_relaxing": "MoSi₂, MoSi₂ at 2.3 Å", "on_the_relaxed_bare_face": "each element's outermost atom lies at a depth of 0.0 Å for Si and 0.1 Å for Mo", "note": "The lattice lengths are the unstrained crystal's, and the bare levels the strained film's.", "bare_work_function_eV": 4.17}, "fit": "3 cells of MoSi₂(110) on 4 of AgCuS(001), with [3-3-1] along [1-10], in 52.9 Å² and 126 atoms; the film is strained by +0.5% and −0.8% in the plane and +0.1% along its normal", "values": {"electron_barrier_eV": 0.83, "hole_barrier_eV": 0.3, "work_of_separation_J_per_m2": 2.12, "shortest_distance_across_A": 2.31, "interface_dipole_eV": -0.9}, "standard_errors": {"work_of_separation_J_per_m2": 0.01, "electron_barrier_eV": 0.2, "hole_barrier_eV": 0.2, "interface_dipole_eV": 0.42, "shortest_distance_across_A": 0.02}, "definitions": {"electron_barrier_eV": "The substrate's conduction edge less the Fermi level.", "hole_barrier_eV": "The Fermi level less the substrate's valence edge.", "work_of_separation_J_per_m2": "The energy to part the interface into two relaxed slabs, with the film still strained.", "shortest_distance_across_A": "The shortest distance between an atom of the substrate and one of the film.", "interface_dipole_eV": "How far joining raises the film's levels against the substrate's, from where a common vacuum level puts them.", "standard_errors": "Rough allowances for tied endings, a field in a slab, charge in r²SCAN's bands or a semimetal's gap on the k-mesh. They aren't statistical, and leave out the method's own error."}, "search": ["the learned potential PET-MAD, with D3's dispersion, relaxed 32 placings of 3 pairs of endings, and has a work of separation of 2.43 J/m² for this one", "AgCuS(001) is made neutral by a partly filled outer plane, and ends, before relaxing and in 4 cells of its face, in Cu₄S₃, Ag₄ at 2.0 Å", "MoSi₂ ends, before relaxing and in one cell of its face, in MoSi₂, MoSi₂ at 2.3 Å"], "other_endings": ["in the same DFT with AgCuS ending in S, Ag₄ at 2.0 Å, which ranks 0.04 J/m² behind: electron barrier 0.79 eV, hole barrier 0.34 eV, dipole −0.17 eV and work of separation 2.09 J/m², with a bare ionisation energy of 4.68 eV for AgCuS and Si–S nearest across (its joined cell's furthest atom, of Ag, moved 2.04 Å; less sure, for charge in r²SCAN's own bands, states deep in a bare slab's gap, a rearranged joined cell and a rearranged bare slab)", "in the same DFT with AgCuS ending in Cu₂S₂, Ag₄ at 2.0 Å, which ranks 0.17 J/m² behind: electron barrier 0.93 eV, hole barrier 0.20 eV, dipole −0.62 eV and work of separation 1.91 J/m², with a bare ionisation energy of 4.98 eV for AgCuS and Si–Cu nearest across (its joined cell's furthest atom, of Ag, moved 2.02 Å; less sure, for charge in r²SCAN's own bands, states deep in a bare slab's gap, a rearranged joined cell and a rearranged bare slab)", "another pair of endings ties with the first, in this ranking or in the potential's alone, so its values could have come first"], "bonding": "shortest distance across 2.31 Å (Si–S, the film's atom first); contacts within 1.17 times their covalent radii and 0.7 Å of both atoms' shortest: Si–S 1.9 per nm² at 2.31 Å, Si–Cu 15.1 per nm² at 2.34–2.74 Å, Mo–S 5.7 per nm² at 2.52–2.66 Å, Mo–Cu 11.4 per nm² at 2.77–3.01 Å", "structure": {"cell_A": [[7.785, 0.0, 0.0], [-3.81, 6.79, 0.0], [0.0, 0.0, 50.4]], "symbols": "S Ag Ag Ag Ag Cu S Cu S Cu S Cu S Ag Ag Ag Ag Cu S Cu S Cu S Cu S Ag Ag Ag Ag Cu S Cu S Cu S Cu S Ag Ag Ag Ag Cu S Cu S Cu S Cu S Ag Ag Ag Ag Cu S Cu S Cu S Cu S Ag Ag Ag Ag Cu Cu S Cu S Cu S Mo Si Si Mo Si Si Mo Si Si Mo Si Si Mo Si Si Mo Si Si Mo Si Si Mo Si Si Mo Si Si Mo Si Si Mo Si Si Mo Si Si Mo Si Si Mo Si Si Mo Si Si Mo Si Si Mo Si Si Mo Si Si", "substrate_atoms": 72, "positions_from_the_learned_potential_A": [[5.11, 3.82, 6.62], [-2.55, 5.43, 8.4], [-1.18, 2.94, 8.28], [3.59, 0.18, 8.93], [3.76, 2.97, 8.41], [3.56, 4.76, 10.61], [1.62, 5.89, 10.39], [5.58, 1.33, 10.64], [3.57, 2.49, 10.79], [-0.24, 4.66, 10.64], [-2.24, 5.86, 10.78], [1.71, 1.28, 10.54], [-0.25, 2.42, 10.44], [7.72, 0.07, 12.39], [-1.74, 3.3, 12.46], [0.4, 6.6, 12.54], [1.9, 3.42, 12.39], [2.74, 5.23, 14.47], [4.71, 4.08, 14.47], [4.65, 1.84, 14.47], [6.61, 0.69, 14.47], [-1.15, 5.23, 14.47], [0.81, 4.08, 14.47], [0.76, 1.84, 14.47], [2.72, 0.69, 14.47], [0.0, 0.0, 16.5], [-1.9, 3.39, 16.5], [0.08, 6.79, 16.5], [1.99, 3.39, 16.5], [3.22, 4.95, 18.52], [1.26, 6.1, 18.52], [5.12, 1.56, 18.52], [3.16, 2.71, 18.52], [-0.67, 4.95, 18.52], [-2.63, 6.1, 18.52], [1.23, 1.56, 18.52], [-0.73, 2.71, 18.52], [0.0, 0.0, 20.55], [-1.9, 3.39, 20.55], [0.08, 6.79, 20.55], [1.99, 3.39, 20.55], [2.74, 5.23, 22.58], [4.71, 4.08, 22.58], [4.65, 1.84, 22.58], [6.61, 0.69, 22.58], [-1.15, 5.23, 22.58], [0.81, 4.08, 22.58], [0.76, 1.84, 22.58], [2.72, 0.69, 22.58], [0.0, 0.0, 24.61], [-1.9, 3.39, 24.61], [0.08, 6.79, 24.61], [1.99, 3.39, 24.61], [3.52, 4.77, 26.45], [1.58, 5.95, 26.5], [5.44, 1.42, 26.41], [3.43, 2.5, 26.42], [-0.3, 4.75, 26.41], [-2.28, 5.9, 26.36], [1.51, 1.35, 26.46], [-0.4, 2.53, 26.53], [-3.15, 6.01, 28.67], [-0.93, 3.22, 28.89], [4.7, 0.15, 28.74], [3.96, 3.13, 28.74], [2.83, 5.14, 30.55], [5.17, 1.92, 30.7], [6.91, 0.61, 30.08], [5.21, 4.35, 30.67], [1.55, 3.16, 30.31], [2.76, 1.19, 30.49], [-0.88, 5.72, 30.09], [1.09, 2.01, 43.7], [-0.19, 4.3, 43.78], [-1.44, 6.51, 43.78], [3.05, 3.14, 41.51], [1.72, 0.89, 41.55], [0.46, 3.13, 41.55], [1.09, 2.01, 39.28], [-0.19, 4.28, 39.28], [-1.45, 6.52, 39.28], [3.05, 3.14, 37.03], [1.71, 0.9, 37.03], [0.46, 3.13, 37.04], [1.08, 2.01, 34.78], [-0.18, 4.27, 34.78], [-1.44, 6.52, 34.79], [3.06, 3.14, 32.5], [1.65, 0.84, 32.62], [0.43, 3.12, 32.39], [5.01, 4.27, 43.7], [3.73, 6.56, 43.78], [6.29, 1.99, 43.78], [-0.82, 5.4, 41.51], [5.64, 3.15, 41.55], [4.38, 5.4, 41.55], [5.01, 4.27, 39.28], [3.73, 6.55, 39.28], [6.28, 2.0, 39.28], [-0.82, 5.4, 37.03], [5.64, 3.15, 37.05], [4.38, 5.39, 37.05], [5.01, 4.27, 34.78], [3.73, 6.55, 34.79], [6.29, 1.99, 34.8], [-0.84, 5.41, 32.58], [5.71, 3.14, 32.62], [4.35, 5.41, 32.58], [1.15, 6.54, 43.7], [3.68, 2.04, 43.78], [2.42, 4.25, 43.78], [6.91, 0.88, 41.51], [1.77, 5.41, 41.55], [4.32, 0.87, 41.55], [1.14, 6.53, 39.28], [3.68, 2.02, 39.28], [2.41, 4.26, 39.28], [6.91, 0.88, 37.04], [1.77, 5.41, 37.04], [4.32, 0.87, 37.05], [1.14, 6.54, 34.8], [3.67, 2.03, 34.75], [2.43, 4.24, 34.76], [6.9, 0.84, 32.57], [1.69, 5.39, 32.63], [4.27, 0.83, 32.57]], "relaxed_positions_A": [[5.11, 3.82, 6.62], [-2.55, 5.43, 8.4], [-1.18, 2.94, 8.28], [3.59, 0.18, 8.93], [3.76, 2.97, 8.41], [3.56, 4.76, 10.61], [1.62, 5.89, 10.39], [5.58, 1.33, 10.64], [3.57, 2.49, 10.79], [-0.24, 4.66, 10.64], [-2.24, 5.86, 10.78], [1.71, 1.28, 10.54], [-0.25, 2.42, 10.44], [7.72, 0.07, 12.39], [-1.74, 3.3, 12.46], [0.4, 6.6, 12.54], [1.9, 3.42, 12.39], [2.74, 5.23, 14.47], [4.71, 4.08, 14.47], [4.65, 1.84, 14.47], [6.61, 0.69, 14.47], [-1.15, 5.23, 14.47], [0.81, 4.08, 14.47], [0.76, 1.84, 14.47], [2.72, 0.69, 14.47], [0.0, 0.0, 16.5], [-1.9, 3.39, 16.5], [0.08, 6.79, 16.5], [1.99, 3.39, 16.5], [3.22, 4.95, 18.52], [1.26, 6.1, 18.52], [5.12, 1.56, 18.52], [3.16, 2.71, 18.52], [-0.67, 4.95, 18.52], [-2.63, 6.1, 18.52], [1.23, 1.56, 18.52], [-0.73, 2.71, 18.52], [0.0, 0.0, 20.55], [-1.9, 3.39, 20.55], [0.08, 6.79, 20.55], [1.99, 3.39, 20.55], [2.74, 5.23, 22.58], [4.71, 4.08, 22.58], [4.65, 1.84, 22.58], [6.61, 0.69, 22.58], [-1.15, 5.23, 22.58], [0.81, 4.08, 22.58], [0.76, 1.84, 22.58], [2.72, 0.69, 22.58], [0.0, 0.0, 24.61], [-1.9, 3.39, 24.61], [0.08, 6.79, 24.61], [1.99, 3.39, 24.61], [3.46, 4.8, 26.49], [1.52, 5.98, 26.52], [5.4, 1.46, 26.46], [3.41, 2.53, 26.45], [-0.37, 4.79, 26.47], [-2.34, 5.93, 26.39], [1.5, 1.37, 26.47], [-0.41, 2.56, 26.49], [-3.18, 5.96, 28.71], [-1.1, 3.19, 28.83], [4.65, 0.18, 28.75], [3.88, 3.16, 28.81], [2.89, 5.28, 30.71], [5.11, 1.88, 30.77], [6.91, 0.7, 30.09], [5.24, 4.35, 30.72], [1.54, 3.36, 30.38], [2.65, 1.3, 30.46], [-0.94, 5.88, 30.17], [1.09, 1.96, 43.78], [-0.19, 4.25, 43.87], [-1.45, 6.46, 43.87], [3.05, 3.09, 41.6], [1.72, 0.84, 41.64], [0.45, 3.08, 41.64], [1.08, 1.96, 39.37], [-0.19, 4.23, 39.37], [-1.45, 6.48, 39.37], [3.04, 3.09, 37.11], [1.71, 0.85, 37.1], [0.45, 3.08, 37.12], [1.08, 1.96, 34.84], [-0.17, 4.22, 34.85], [-1.45, 6.48, 34.85], [3.09, 3.09, 32.52], [1.66, 0.81, 32.62], [0.44, 3.11, 32.4], [5.01, 4.23, 43.78], [3.73, 6.51, 43.87], [6.28, 1.94, 43.87], [-0.82, 5.36, 41.6], [5.64, 3.1, 41.64], [4.37, 5.35, 41.64], [5.0, 4.22, 39.37], [3.73, 6.5, 39.37], [6.28, 1.95, 39.37], [-0.82, 5.35, 37.11], [5.64, 3.1, 37.11], [4.37, 5.34, 37.11], [5.0, 4.22, 34.85], [3.72, 6.5, 34.84], [6.28, 1.94, 34.84], [-0.83, 5.37, 32.7], [5.76, 3.12, 32.65], [4.39, 5.39, 32.63], [1.14, 6.49, 43.78], [3.68, 1.99, 43.87], [2.42, 4.2, 43.87], [6.91, 0.83, 41.6], [1.77, 5.37, 41.64], [4.32, 0.82, 41.64], [1.14, 6.49, 39.37], [3.68, 1.97, 39.37], [2.41, 4.21, 39.37], [6.91, 0.83, 37.11], [1.77, 5.36, 37.11], [4.32, 0.82, 37.12], [1.15, 6.5, 34.89], [3.68, 1.98, 34.81], [2.43, 4.19, 34.82], [6.89, 0.82, 32.61], [1.68, 5.36, 32.71], [4.23, 0.78, 32.63]], "largest_force_eV_per_A": 0.038}, "notes_on_the_results": {"warnings": ["Alone, the slab of AgCuS has states deep in its gap, as a face that isn't fully reconstructed does. Its bare levels, the dipole and the work may therefore be far from a real surface's, and so may the line-up where the crystals hardly bond.", "The Fermi level has reached r²SCAN's own valence band, whose carriers hold it back, so the barriers are less sure. The edges are read just behind the relaxed atoms.", "The joined cell has rearranged, moving an atom of Cu in AgCuS by 2.0 Å, and another search could end elsewhere.", "The crystals have begun to react or mix, and the values include that. These atoms have lost at least half of their shortest bonds to their own crystal, and are bonded to the other: 2 Cu of AgCuS (from S to Si).", "Alone, the slab of AgCuS has rearranged, moving an atom of Cu by 2.7 Å. Its bare levels are that slab's, and the work is measured against it.", "In the joined cell, through much of the slab of AgCuS, some distances between neighbours have changed by about 0.4 Å beyond any strain, so it may no longer have the structure that is named."]}, "run_times": ["structure search with the learned potential PET-MAD and D3 (126 atoms): 439 s on 16 vCPUs (AMD EPYC).", "r²SCAN+rVV10 potentials and edges of a bulk crystal in our DFT code (6 atoms): 9 s on 16 vCPUs (AMD EPYC).", "HSE06 band edges of a bulk crystal in our DFT code (6 atoms): 13 s on 16 vCPUs (AMD EPYC).", "r²SCAN+rVV10 relaxation of a slab in our DFT code, 7 runs (54 to 126 atoms): 104 to 1,232 s each on 16 vCPUs (AMD EPYC).", "r²SCAN+rVV10 single point of a slab in our DFT code, 3 runs (126 atoms): 240 to 346 s each on 60 vCPUs (AMD EPYC, Intel Xeon).", "r²SCAN+rVV10 single point of a slab in our DFT code, 4 runs (54 to 72 atoms): 47 to 234 s each on 16 vCPUs (AMD EPYC)."]}